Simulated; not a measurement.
{"material": "P6/mmm FeSn(0001) on P-42₁m BaTe₃(100)", "family": "metals on semiconductors and insulators", "design": {"substrate": "BaTe3", "film": "FeSn", "fit": 1}, "method": "One abrupt interface between two stoichiometric slabs in vacuum, at 0 K, with the film strained to the substrate. Indices are on the axes of each space group's standard setting. Each crystal was relaxed beforehand in r²SCAN+rVV10 in VASP. The learned potential PET-MAD ranked its faces and endings, and with D3 chose the arrangement, and but for magnetic metals and some other magnets set the film's thinning and inner displacements and each slab's far face, which DFT holds as they are. r²SCAN+rVV10 in our DFT code (PAW, 480 eV, dipole correction) relaxed up to 6 Å on each side of the interface, and the same atoms of each slab alone, for up to three pairs of endings. The values are those of the pair with the highest work of separation less the cost of its two cuts, which is the potential's less what the bare slabs gain in DFT. Band edges are those of the unstrained bulk crystals in HSE06, plus any spin–orbit shift from r²SCAN in VASP, lined up by the atoms' potentials in each slab's middle, and followed to the interface along any field there.", "check_against_measurements": {"summary": "The barriers were compared with published measurements on 249 pairs, whatever face was measured and with a pair's two barriers related by its measured gap, and were 0.45 eV off for electrons and 0.53 for holes (root mean square), with the largest misses on wide gaps. Their differences between two substrates under one metal beat predicting none, though for electrons only narrowly without the gaps of over 5 eV, but those between two metals on one substrate didn't: they were 0.44 eV off against 0.38, though 70% of those measured at 0.2 eV or more had the right sign. The works were compared with those of 62 pairs, mostly from liquid drops on ceramics or glass and then raised by 28% (the median by which the solid metals' calculated surface energies exceed their liquids' measured surface tensions), and were 0.76 J/m² too high on average, most of all on nitrides, SiC and diamond, and their differences were worse than predicting none (1.04 against 0.54 J/m²). The dipole is unchecked. Where two metals' barriers were calculated to differ by 0.65 eV or more, the measured difference was typically a third of that, so a ranking of metals is the calculation's, and may not hold in real contacts. The 25 electron barriers that were calculated at 0.6 eV or less, with 1.5 eV or more for holes, were 0.5 eV too low on average. About a fifth of the library was added after this comparison: most of its magnets, ordered alloys and semimetals, every crystal of over 24 atoms, and those with Pr, Nd or a noble gas. Eleven electron barriers with those metals, seven of them Cr's, were then 0.77 eV off, or 0.43 without Cr on BN, which was 2.2 eV too low. Three more were stopped unfinished.", "properties": {"electron barrier": {"bar": "missed, with an error in a change of substrate of 0.63 eV, against a bar of 0.40 and 1.31 for predicting no change", "least_change_taken_as_resolved": "0.65 eV"}, "hole barrier": {"bar": "missed, with an error in a change of substrate of 0.80 eV, against a bar of 0.40 and 1.71 for predicting no change", "least_change_taken_as_resolved": "0.8 eV"}}, "failed": {"a barrier's change between two metals on one substrate": "an error of 0.44 eV, against a bar of 0.40 and 0.38 for predicting no change", "work of separation": "an error in a change of 1.04 J/m², against a bar of 0.45 and 0.54 for predicting no change"}}, "warnings": ["r²SCAN often makes a magnetic metal's moments too large, as it may FeSn's.", "Nothing tests whether the two crystals would react, or whether this interface could be grown. Other faces, endings or oxygen contents can give very different values."], "caution": "Some of these results are doubtful; see the notes after them.", "substrate": {"formula": "BaTe3", "space_group": "P-42_1m", "lattice_lengths_A": [7.971, 7.971, 4.426], "face": "(100)", "cells_in_the_ending": 1, "outer_planes_before_relaxing": "Te, BaTe at 1.6 Å", "hse06_gap_eV": 1.38, "r2scan_rvv10_gap_without_spin_orbit_coupling_eV": 1.07, "spin_orbit_coupling_included": true, "bare_ionisation_energy_eV": 5.69, "bare_electron_affinity_eV": 4.31}, "film": {"formula": "FeSn", "space_group": "P6/mmm", "lattice_lengths_A": [5.29, 5.29, 4.48], "face": "(0001)", "cells_in_the_ending": 1, "outer_planes_before_relaxing": "Fe₃Sn, Sn₂ at 2.2 Å", "note": "The lattice lengths are the unstrained crystal's, and the bare levels the strained film's.", "bare_work_function_eV": 4.74}, "fit": "3 cells of FeSn(0001) on 2 of BaTe₃(100), with [01-10] along [001], in 70.6 Å² and 102 atoms; the film is strained by +0.4% and −3.4% in the plane and +1.6% along its normal", "values": {"electron_barrier_eV": 0.34, "hole_barrier_eV": 1.05, "work_of_separation_J_per_m2": 1.42, "shortest_distance_across_A": 2.5, "interface_dipole_eV": 0.1}, "standard_errors": {}, "definitions": {"electron_barrier_eV": "The substrate's conduction edge less the Fermi level.", "hole_barrier_eV": "The Fermi level less the substrate's valence edge.", "work_of_separation_J_per_m2": "The energy to part the interface into two relaxed slabs, with the film still strained.", "shortest_distance_across_A": "The shortest distance between an atom of the substrate and one of the film.", "interface_dipole_eV": "How far joining raises the film's levels against the substrate's, from where a common vacuum level puts them."}, "search": ["the learned potential PET-MAD, with D3's dispersion, relaxed 32 placings of 3 pairs of endings, and has a work of separation of 2.00 J/m² for this one", "BaTe₃ ends, before relaxing and in one cell of its face, in Te, BaTe at 1.6 Å", "FeSn ends, before relaxing and in one cell of its face, in Fe₃Sn, Sn₂ at 2.2 Å", "the potential has no spin, and was given Cr in place of Fe", "in the search, magnetic FeSn kept its bulk's structure throughout"], "other_endings": [], "bonding": "shortest distance across 2.50 Å (Fe–Te, the film's atom first); contacts within 1.17 times their covalent radii and 0.7 Å of both atoms' shortest: Fe–Te 12.8 per nm² at 2.50–3.01 Å, Sn–Te 2.8 per nm² at 3.20–3.21 Å, Fe–Ba 1.4 per nm² at 3.68 Å", "magnetism": ["bulk FeSn is ferromagnetic, with 2.5 µB on Fe and 2.4 µB for each formula unit, which came lowest from 10 collinear starts in VASP's r²SCAN before it was relaxed, by 7 meV for each magnetic atom; longer and non-collinear orders weren't tried, and the real crystal's may differ", "in our DFT code's spheres, which differ from VASP's, its magnetic atoms nearest the interface have 2.6 to 2.9 µB on Fe, against 2.8 µB on Fe at the bare face; inside the slab they have 2.5 to 2.6 µB on Fe", "with spins started as in the bulk, the joined cell has 64.9 µB, and its parts 64.3"], "moments_of_the_structures_atoms_bohr_magnetons": [-0.0, -0.0, 0.0, 0.0, 0.0, 0.0, -0.0, 0.0, -0.0, -0.0, 0.0, -0.0, 0.0, 0.0, -0.0, -0.0, -0.0, -0.0, 0.0, 0.0, 0.0, -0.01, -0.01, 0.04, 0.0, -0.0, -0.0, 0.0, 0.0, 0.0, 0.0, -0.0, 0.0, -0.0, 0.0, -0.0, 0.0, 0.0, -0.0, -0.0, 0.0, 0.0, 0.0, -0.0, 0.03, 0.03, 0.07, 0.04, -0.04, -0.04, 2.59, 2.57, 2.58, -0.09, -0.04, -0.05, 2.54, 2.49, 2.54, -0.09, -0.06, -0.05, 2.66, 2.63, 2.69, -0.09, -0.04, -0.04, 2.6, 2.57, 2.57, -0.09, -0.05, -0.05, 2.58, 2.53, 2.48, -0.1, -0.06, -0.06, 2.56, 2.67, 2.67, -0.09, -0.04, -0.04, 2.59, 2.57, 2.58, -0.09, -0.05, -0.05, 2.58, 2.49, 2.54, -0.1, -0.05, -0.06, 2.89, 2.61, 2.79, -0.11], "structure": {"cell_A": [[-8.853, 0.0, 0.0], [-4.426, -7.971, 0.0], [0.0, 0.0, 50.4]], "symbols": "Te Ba Te Te Te Ba Te Te Te Ba Te Te Te Ba Te Te Te Ba Te Te Te Ba Te Te Te Ba Te Te Te Ba Te Te Te Ba Te Te Te Ba Te Te Te Ba Te Te Te Ba Te Te Sn Sn Fe Fe Fe Sn Sn Sn Fe Fe Fe Sn Sn Sn Fe Fe Fe Sn Sn Sn Fe Fe Fe Sn Sn Sn Fe Fe Fe Sn Sn Sn Fe Fe Fe Sn Sn Sn Fe Fe Fe Sn Sn Sn Fe Fe Fe Sn Sn Sn Fe Fe Fe Sn", "substrate_atoms": 48, "positions_from_the_learned_potential_A": [[-6.67, -5.99, 6.84], [-8.85, -4.0, 8.84], [-4.92, -7.63, 8.28], [-6.6, -1.4, 9.9], [-6.63, -5.61, 10.97], [-4.43, 0.0, 12.52], [-8.32, -3.99, 12.52], [-6.66, -2.38, 14.12], [-6.62, -6.37, 14.9], [-8.85, -3.99, 16.5], [-0.54, 0.0, 16.5], [-6.62, -1.6, 18.1], [-6.66, -5.59, 18.89], [-4.43, 0.0, 20.49], [-8.32, -3.99, 20.49], [-6.66, -2.38, 22.09], [-6.62, -6.37, 22.87], [-8.85, -3.99, 24.47], [-0.54, 0.0, 24.47], [-6.53, -1.6, 26.21], [-6.74, -5.67, 26.66], [-8.82, -7.78, 28.53], [-8.66, -4.3, 28.18], [-6.94, -1.96, 30.05], [-11.1, -5.99, 6.84], [-4.42, -4.0, 8.84], [-9.35, -7.63, 8.28], [-2.17, -1.4, 9.9], [-11.06, -5.61, 10.97], [0.0, 0.0, 12.52], [-3.89, -3.99, 12.52], [-2.23, -2.38, 14.12], [-11.05, -6.37, 14.9], [-4.43, -3.99, 16.5], [-4.96, 0.0, 16.5], [-2.2, -1.6, 18.1], [-11.08, -5.59, 18.89], [0.0, 0.0, 20.49], [-3.89, -3.99, 20.49], [-2.23, -2.38, 22.09], [-11.05, -6.37, 22.87], [-4.43, -3.99, 24.47], [-4.96, 0.0, 24.47], [-2.19, -1.64, 26.13], [-11.11, -5.29, 27.2], [-4.42, -7.73, 28.11], [-5.43, -4.92, 30.07], [-1.58, -2.15, 30.03], [-7.06, -7.42, 43.56], [-10.01, -2.11, 43.56], [-8.54, -7.42, 41.28], [-10.75, -3.43, 41.28], [-1.9, -0.78, 41.28], [-4.11, -2.11, 41.28], [-7.06, -7.42, 39.0], [-10.01, -2.11, 39.0], [-8.54, -7.42, 36.73], [-10.75, -3.43, 36.73], [-1.9, -0.78, 36.73], [-4.11, -2.11, 36.73], [-7.06, -7.42, 34.45], [-10.01, -2.11, 34.45], [-8.54, -7.42, 32.18], [-10.75, -3.43, 32.18], [-1.9, -0.78, 32.18], [-4.11, -2.11, 32.18], [-11.49, -4.76, 43.56], [-10.01, -7.42, 43.56], [-4.11, -4.76, 41.28], [-6.32, -0.78, 41.28], [-10.75, -6.09, 41.28], [-12.96, -7.42, 41.28], [-11.49, -4.76, 39.0], [-10.01, -7.42, 39.0], [-4.11, -4.76, 36.73], [-6.32, -0.78, 36.73], [-10.75, -6.09, 36.73], [-12.96, -7.42, 36.73], [-11.49, -4.76, 34.45], [-10.01, -7.42, 34.45], [-4.11, -4.76, 32.18], [-6.32, -0.78, 32.18], [-10.75, -6.09, 32.18], [-12.96, -7.42, 32.18], [-7.06, -2.11, 43.56], [-5.59, -4.76, 43.56], [-8.54, -2.11, 41.28], [-6.32, -6.09, 41.28], [-6.32, -3.43, 41.28], [-8.54, -4.76, 41.28], [-7.06, -2.11, 39.0], [-5.59, -4.76, 39.0], [-8.54, -2.11, 36.73], [-6.32, -6.09, 36.73], [-6.32, -3.43, 36.73], [-8.54, -4.76, 36.73], [-7.06, -2.11, 34.45], [-5.59, -4.76, 34.45], [-8.54, -2.11, 32.18], [-6.32, -6.09, 32.18], [-6.32, -3.43, 32.18], [-8.54, -4.76, 32.18]], "relaxed_positions_A": [[-6.67, -5.99, 6.84], [-8.85, -4.0, 8.84], [-4.92, -7.63, 8.28], [-6.6, -1.4, 9.9], [-6.63, -5.61, 10.97], [-4.43, 0.0, 12.52], [-8.32, -3.99, 12.52], [-6.66, -2.38, 14.12], [-6.62, -6.37, 14.9], [-8.85, -3.99, 16.5], [-0.54, 0.0, 16.5], [-6.62, -1.6, 18.1], [-6.66, -5.59, 18.89], [-4.43, 0.0, 20.49], [-8.32, -3.99, 20.49], [-6.66, -2.38, 22.09], [-6.62, -6.37, 22.87], [-8.85, -3.99, 24.47], [-0.54, 0.0, 24.47], [-6.5, -1.59, 26.16], [-6.79, -5.56, 26.78], [-8.81, -7.71, 28.66], [-8.74, -4.05, 28.23], [-6.79, -1.94, 29.95], [-11.1, -5.99, 6.84], [-4.42, -4.0, 8.84], [-9.35, -7.63, 8.28], [-2.17, -1.4, 9.9], [-11.06, -5.61, 10.97], [0.0, 0.0, 12.52], [-3.89, -3.99, 12.52], [-2.23, -2.38, 14.12], [-11.05, -6.37, 14.9], [-4.43, -3.99, 16.5], [-4.96, 0.0, 16.5], [-2.2, -1.6, 18.1], [-11.08, -5.59, 18.89], [0.0, 0.0, 20.49], [-3.89, -3.99, 20.49], [-2.23, -2.38, 22.09], [-11.05, -6.37, 22.87], [-4.43, -3.99, 24.47], [-4.96, 0.0, 24.47], [-2.25, -1.58, 26.05], [-11.03, -5.32, 27.13], [-4.44, -7.85, 28.09], [-5.18, -5.16, 30.14], [-1.92, -2.15, 29.98], [-7.06, -7.41, 43.58], [-10.01, -2.09, 43.58], [-8.53, -7.41, 41.3], [-10.75, -3.42, 41.3], [-1.89, -0.76, 41.3], [-4.11, -2.09, 41.3], [-7.06, -7.41, 39.03], [-10.01, -2.09, 39.03], [-8.53, -7.41, 36.75], [-10.75, -3.42, 36.75], [-1.89, -0.76, 36.75], [-4.11, -2.09, 36.75], [-7.03, -7.41, 34.48], [-10.01, -2.09, 34.45], [-8.56, -7.39, 32.31], [-10.76, -3.46, 32.23], [-1.92, -0.71, 32.2], [-4.12, -2.07, 32.32], [-11.48, -4.75, 43.58], [-10.01, -7.41, 43.58], [-4.11, -4.75, 41.3], [-6.32, -0.76, 41.3], [-10.75, -6.08, 41.3], [-12.96, -7.41, 41.3], [-11.48, -4.75, 39.03], [-10.01, -7.41, 39.03], [-4.11, -4.75, 36.75], [-6.32, -0.76, 36.75], [-10.75, -6.08, 36.75], [-12.96, -7.41, 36.75], [-11.42, -4.74, 34.51], [-10.04, -7.42, 34.51], [-4.05, -4.72, 32.33], [-6.3, -0.69, 32.19], [-10.74, -6.09, 32.33], [-12.96, -7.37, 32.2], [-7.06, -2.09, 43.58], [-5.58, -4.75, 43.58], [-8.53, -2.09, 41.3], [-6.32, -6.08, 41.3], [-6.32, -3.42, 41.3], [-8.53, -4.75, 41.3], [-7.06, -2.09, 39.03], [-5.58, -4.75, 39.03], [-8.53, -2.09, 36.75], [-6.32, -6.08, 36.75], [-6.32, -3.42, 36.75], [-8.53, -4.75, 36.75], [-7.06, -2.11, 34.43], [-5.64, -4.74, 34.49], [-8.57, -2.1, 32.03], [-6.38, -6.09, 32.23], [-6.34, -3.49, 32.14], [-8.61, -4.84, 31.75]], "largest_force_eV_per_A": 0.058}, "notes_on_the_results": {"known_limit": "The crystals have begun to react or mix, which the values include, where atoms have lost at least half of their shortest bonds to their own crystal and are bonded to the other: 1 Te of BaTe₃ (from Te to Fe). Against measurements of liquid metals on crystals with a gap, this method's works of separation did worse than predicting no change. They are those of ideal, clean faces, and can be many times the measured ones, above all on diamond, SiC and nitrides.", "warnings": ["Real FeSn is an antiferromagnet, whose ferromagnetic layers alternate in direction.", "The joined cell has rearranged, moving an atom of Te in BaTe₃ by 2.4 Å, and another search could end elsewhere."]}, "run_times": ["structure search with the learned potential PET-MAD and D3 (102 atoms): 225 s on 16 vCPUs (AMD EPYC).", "r²SCAN+rVV10 potentials and edges of a bulk crystal in our DFT code (8 atoms): 6 s on 16 vCPUs (AMD EPYC).", "HSE06 band edges of a bulk crystal in our DFT code (8 atoms): 32 s on 16 vCPUs (Intel Xeon).", "r²SCAN+rVV10 relaxation of a slab in our DFT code, 3 runs (48 to 102 atoms): 74 to 1,313 s each on 16 vCPUs (AMD EPYC).", "r²SCAN+rVV10 single point of a slab in our DFT code (102 atoms): 444 s on 60 vCPUs (AMD EPYC).", "r²SCAN+rVV10 single point of a slab in our DFT code, 2 runs (48 to 54 atoms): 132 to 155 s each on 16 vCPUs (AMD EPYC, Intel Xeon)."]}